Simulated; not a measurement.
{"series": "The ideal strength of cubic perovskite crystals in shear on (1 1 0) along [1 -1 0]", "what_changes": "the crystal", "about": "These values are gathered from the members' own records, and the series may have further members that aren't given here. A pair of members is compared in the methods that have both. The methods disagree on it if two put it in opposite orders, each by more than any stated margin, and it's otherwise too close to tell if one is within that margin. Signs are counted likewise. A percentage is null where the mean size is within the margin. Agreement between methods doesn't show that they're right.", "quantities": [{"quantity": "the peak stress, in GPa", "methods_and_checks": ["The ideal strength is the first peak of the true stress against the engineering strain, along a path that keeps the cell's periodicity and the symmetry that the load leaves. It is an upper bound for a crystal with no defects, and real ones usually fail far below it. Each functional followed its own path in VASP 6.6.1 (a patched build), but any value of HSE06's is an estimate from a single point. On the cases calculated so far, the main method missed its check against published measurements, most of them taken from abstracts or at second hand: a crystal's lowest limit in shear differed from the stress at an indenter's first pop-in by 38% (1.9 GPa) at the median of 22 crystals, and was the higher in 12, and the order was right in 83% of the pairs whose measurements differ by over 30%."], "members": [{"member": "cubic perovskite KTaO3", "note": "In r²SCAN the path is already unstable at its first point, a strain of 1.4%, by a soft phonon at Γ. So the crystal wouldn't follow it.", "r2SCAN": 32.4, "PBEsol": 31.2, "RPBE": 25.8, "HSE06": 32.2}, {"member": "cubic perovskite SrTiO3", "note": "In r²SCAN this structure is unstable, or nearly so, even with no load: its lowest phonon is 2.88i THz at Γ, and its stiffness's least eigenvalue 123 GPa. So the values are those of a crystal that may distort only as far as its cell and symmetry allow.", "r2SCAN": 23.3, "PBEsol": 22.9, "RPBE": 17.6, "HSE06": 22.8}, {"member": "cubic perovskite BaZrO3", "note": "In r²SCAN the path becomes unstable at about 4.2% strain and 4.87 GPa, which is 24% of its highest stress, by a soft phonon at q = (0, 0.5, 0.5). Beyond that the crystal would leave this path. It may fail there, or turn into a less symmetric form that carries more, which wasn't followed.", "r2SCAN": 20.7, "PBEsol": 20.7, "RPBE": 16.1, "HSE06": 20.2}, {"member": "cubic perovskite BaSnO3", "note": "In r²SCAN the path becomes unstable at about 7.1% strain and 6.97 GPa, which is 37% of its highest stress, by a soft phonon at q = (0, 0.5, 0.5). Beyond that the crystal would leave this path. It may fail there, or turn into a less symmetric form that carries more, which wasn't followed.", "r2SCAN": 19.0, "PBEsol": 18.5, "RPBE": 14.0, "HSE06": 18.5}], "agreement": {"margin": 0.2, "all methods": {"on_each_member's_sign": {"agree": 4, "disagree": 0}, "on_each_pair's_order": {"agree": 6, "disagree": 0}}, "PBEsol against r2SCAN": {"on_each_member's_sign": {"agree": 4, "disagree": 0}, "on_each_pair's_order": {"agree": 6, "disagree": 0}, "mean_difference": -0.525, "mean_absolute_difference_as_percent_of_the_mean_size": 2.2, "mean_absolute_difference_in_changes_between_members_as_percent_of_their_mean_size": 8.6}, "RPBE against r2SCAN": {"on_each_member's_sign": {"agree": 4, "disagree": 0}, "on_each_pair's_order": {"agree": 6, "disagree": 0}, "mean_difference": -5.47, "mean_absolute_difference_as_percent_of_the_mean_size": 23.0, "mean_absolute_difference_in_changes_between_members_as_percent_of_their_mean_size": 15.7}, "HSE06 against r2SCAN": {"on_each_member's_sign": {"agree": 4, "disagree": 0}, "on_each_pair's_order": {"agree": 6, "disagree": 0}, "mean_difference": -0.425, "mean_absolute_difference_as_percent_of_the_mean_size": 1.8, "mean_absolute_difference_in_changes_between_members_as_percent_of_their_mean_size": 2.1}}}, {"quantity": "the strain at the peak, in per cent", "methods_and_checks": ["The ideal strength is the first peak of the true stress against the engineering strain, along a path that keeps the cell's periodicity and the symmetry that the load leaves. It is an upper bound for a crystal with no defects, and real ones usually fail far below it. Each functional followed its own path in VASP 6.6.1 (a patched build), but any value of HSE06's is an estimate from a single point. On the cases calculated so far, the main method missed its check against published measurements, most of them taken from abstracts or at second hand: a crystal's lowest limit in shear differed from the stress at an indenter's first pop-in by 38% (1.9 GPa) at the median of 22 crystals, and was the higher in 12, and the order was right in 83% of the pairs whose measurements differ by over 30%."], "members": [{"member": "cubic perovskite KTaO3", "note": "In r²SCAN the path is already unstable at its first point, a strain of 1.4%, by a soft phonon at Γ. So the crystal wouldn't follow it.", "r2SCAN": 28.0, "PBEsol": 28.0, "RPBE": 28.0}, {"member": "cubic perovskite SrTiO3", "note": "In r²SCAN this structure is unstable, or nearly so, even with no load: its lowest phonon is 2.88i THz at Γ, and its stiffness's least eigenvalue 123 GPa. So the values are those of a crystal that may distort only as far as its cell and symmetry allow.", "r2SCAN": 31.5, "PBEsol": 31.5, "RPBE": 31.5}, {"member": "cubic perovskite BaZrO3", "note": "In r²SCAN the path becomes unstable at about 4.2% strain and 4.87 GPa, which is 24% of its highest stress, by a soft phonon at q = (0, 0.5, 0.5). Beyond that the crystal would leave this path. It may fail there, or turn into a less symmetric form that carries more, which wasn't followed.", "r2SCAN": 31.5, "PBEsol": 31.5, "RPBE": 31.5}, {"member": "cubic perovskite BaSnO3", "note": "In r²SCAN the path becomes unstable at about 7.1% strain and 6.97 GPa, which is 37% of its highest stress, by a soft phonon at q = (0, 0.5, 0.5). Beyond that the crystal would leave this path. It may fail there, or turn into a less symmetric form that carries more, which wasn't followed.", "r2SCAN": 31.5, "PBEsol": 31.5, "RPBE": 31.5}], "agreement": {"margin": 2.0, "all methods": {"on_each_member's_sign": {"agree": 4, "disagree": 0}, "on_each_pair's_order": {"agree": 3, "disagree": 0, "too_close_to_tell": 3}}, "PBEsol against r2SCAN": {"on_each_member's_sign": {"agree": 4, "disagree": 0}, "on_each_pair's_order": {"agree": 3, "disagree": 0, "too_close_to_tell": 3}, "mean_difference": 0.0, "mean_absolute_difference_as_percent_of_the_mean_size": 0.0, "mean_absolute_difference_in_changes_between_members_as_percent_of_their_mean_size": null}, "RPBE against r2SCAN": {"on_each_member's_sign": {"agree": 4, "disagree": 0}, "on_each_pair's_order": {"agree": 3, "disagree": 0, "too_close_to_tell": 3}, "mean_difference": 0.0, "mean_absolute_difference_as_percent_of_the_mean_size": 0.0, "mean_absolute_difference_in_changes_between_members_as_percent_of_their_mean_size": null}}}]}